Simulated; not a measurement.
{"subject": "Diffusion of O along the Σ11 (113)[1-10] symmetric tilt boundary of Rh (fcc)", "series": ["Solutes and the host's own atoms diffusing along the Σ11 (113)[1-10] symmetric tilt boundary of Rh (fcc), in which the moving element changes", "Diffusion of O along grain boundaries of Rh (fcc), in which the boundary changes", "Diffusion of O along the Σ11 (113)[1-10] symmetric tilt boundary of metals, in which the host changes"], "method": "Plane-wave PAW r²SCAN, at a cutoff of 540 eV, with no spin–orbit coupling, zero-point energy, tunnelling or entropy. The periodic cell has 168 sites and one defect, 8.9 Å from its images. Its size is fixed, as are the atoms at its second boundary, 13.9 Å away. The perfect crystal's cell has 108 sites, and meshes that are about as dense. A learned potential proposed the defect's forms and the hops between them, some of several atoms at once, within about 4.5 Å of the boundary. An optimiser of ours then relaxed on r²SCAN's forces the forms that might be lowest, and the forms and saddles of the lowest routes, aiming at 0.03 eV/Å, on 5 k-points and with a Gaussian smearing of 0.25 eV. Those runs had no spin. Hops in which atoms pass from site to site in a ring round the cell were left out. Each relaxed hop was traced from end to end, in steps that move no atom by more than about 1 Å, so a short one may have no points but its ends and its top. No frequencies were calculated. Each energy is a single point on 24 k-points, with a search for lower electronic states, extrapolated from a smearing of 0.15 eV. There the program solves a few k-points and interpolates to the rest, and the search's trials take a coarser mesh. The other methods are such single points on r²SCAN's deciding structures, on 24 k-points, scaled to their own volume of Rh: PBEsol (510 eV, lengths × 0.9943) and RPBE (510 eV, lengths × 1.0142). Lengths, charges and moments are r²SCAN's. A route is a chain of hops that carries O on without end, at least partly along the named direction, and its migration barrier is its highest point over that defect's lowest form. Each activation energy counts from the lowest state in its own cell, so where the boundary binds the mover it can have a higher one than the crystal and still carry more. An activation energy adds the cost of forming that defect from the lowest state of O in the same cell, with the host's atoms taken from or given to the perfect crystal. O was made to travel only as an interstitial.", "known_errors": "In random cases without a gap, a second search, twice as hard and on another potential, changed the easiest direction's value by 0.03 eV on average (2% of the mean value), and by over 0.1 eV in 4 of 32, and the other direction's by 0.02 eV on average (1% of the mean value), and by over 0.1 eV in 3 of 32. In tests, mostly of metals' grain boundaries, a new search in a cell of about twice the area changed the easiest direction's value by 0.15 eV on average (8% of the mean value), and by over 0.1 eV in 7 of 12, and the other direction's by 0.13 eV on average (6% of the mean value), and by over 0.1 eV in 3 of 11. One ordered boundary or interface at 0 K isn't a real one, which is more disordered and has many routes.", "lab_check": "This sort missed its lab check, of activation energies in metals. Differences between guests in one metal were off by 0.41 eV, or 148% of their measured size. Differences between metals' self-diffusion were off by 0.50 eV, or 54% of their measured size. Most guests' measurements are of the triple product, which includes segregation, and were compared with the route's top over the guest in the perfect crystal. The median of three of our higher-energy boundaries stood for a polycrystal. Each was taken in its easiest direction, though a real polycrystal needs the harder ones too.", "clean_boundary": {"method": "r²SCAN", "crystal": "fcc", "sigma": 11, "disorientation_deg": 50.48, "energy_J_m2": 0.515, "excess_volume_A": 0.12, "work_of_separation_J_m2": 4.86, "roomiest_hole_radius_A": 2.05, "roomiest_hole_radius_in_the_bulk_A": 1.9, "repeat_in_coincidence_cells": 1, "found_by": "A search of 3,020 trials on interatomic potentials, ranked by the learned PET-MAD, varied the grains' slide, the boundary's number of atoms and its repeat, at the crystal's composition. r²SCAN relaxed the lowest candidates, and this is the lowest of those that ended soundly, or the simplest that ties with it."}, "in_the_perfect_crystal": [{"defect": "O on a site", "searched": {"PET-MAD": {"starts": 5, "forms": 1}, "r²SCAN": {"forms": 1}}, "forms": [{"form": "A", "O": {"neighbours_A": {"Rh": [1.97, 1.97, 1.97]}, "next_atom_beyond_those_A": 2.9, "Voronoi_volume_A3": 12.9, "from_the_nearest_Rh_site_A": 1.05, "Bader_charge_e": -0.8}, "over_the_lowest_form_eV": {"r²SCAN": 0.0}}], "lowest_form_over_the_lowest_state_of_O_here_eV": {"r²SCAN": 0.28, "PBEsol": 0.25, "RPBE": 0.17}}, {"defect": "O as an interstitial", "searched": {"PET-MAD": {"starts": 23, "forms": 2, "paths": 8}, "r²SCAN": {"forms": 2, "paths": 1}}, "forms": [{"form": "A", "O": {"neighbours_A": {"Rh": [1.91, 1.91, 1.91, 1.91]}, "next_atom_beyond_those_A": 3.17, "Voronoi_volume_A3": 10.2, "Bader_charge_e": -0.87}, "over_the_lowest_form_eV": {"r²SCAN": 0.0}}, {"form": "B", "O": {"neighbours_A": {"Rh": [2.05, 2.05, 2.05, 2.05, 2.05, 2.05]}, "next_atom_beyond_those_A": 3.33, "Voronoi_volume_A3": 8.6, "Bader_charge_e": -0.92}, "over_the_lowest_form_eV": {"r²SCAN": 0.99}}], "lowest_form_over_the_lowest_state_of_O_here_eV": {"r²SCAN": 0.0, "PBEsol": 0.0, "RPBE": 0.0}, "main_hops": [{"hop": 1, "between_forms": ["A", "B"], "atoms_that_move_A": [["O", 1.64]], "O_at_the_top": {"neighbours_A": {"Rh": [1.88, 1.88, 1.88]}, "next_atom_beyond_those_A": 2.52, "Voronoi_volume_A3": 9.6, "Bader_charge_e": -0.89}, "top_over_its_two_ends_eV": {"r²SCAN": [1.53, 0.53]}, "top_over_the_lowest_form_eV": {"r²SCAN": 1.53}}], "lowest_route_in_any_direction": {"hops_in_a_repeat": 2, "repeat_A": 2.69, "highest_hop": 1, "migration_barrier_eV": {"r²SCAN": 1.53, "PBEsol": 1.48, "RPBE": 1.33}}}], "at_the_boundary": [{"defect": "O on a site", "searched": {"PET-MAD": {"starts": 20, "forms": 9}, "r²SCAN": {"forms": 2}}, "forms": [{"form": "A", "O": {"height_A": 1.21, "neighbours_A": {"Rh": [1.97, 2.01, 2.01]}, "next_atom_beyond_those_A": 2.58, "Voronoi_volume_A3": 13.3, "from_the_nearest_Rh_site_A": 1.02, "Bader_charge_e": -0.82}, "over_the_lowest_form_eV": {"r²SCAN": 0.0}}, {"form": "B", "O": {"height_A": 0.7, "neighbours_A": {"Rh": [1.99, 2.0, 2.02]}, "next_atom_beyond_those_A": 2.77, "Voronoi_volume_A3": 13.1, "from_the_nearest_Rh_site_A": 1.0, "Bader_charge_e": -0.82}, "over_the_lowest_form_eV": {"r²SCAN": 0.08}}], "lowest_form_over_the_lowest_state_of_O_here_eV": {"r²SCAN": 0.43, "PBEsol": 0.44, "RPBE": 0.26}}, {"defect": "O as an interstitial", "searched": {"PET-MAD": {"starts": 62, "forms": 14, "paths": 135}, "r²SCAN": {"forms": 5, "paths": 6, "further_tops_looked_at": 1}}, "forms": [{"form": "A", "O": {"height_A": 0.0, "neighbours_A": {"Rh": [1.98, 2.03, 2.03, 2.03, 2.03]}, "next_atom_beyond_those_A": 3.16, "Voronoi_volume_A3": 10.0, "Bader_charge_e": -0.92}, "over_the_lowest_form_eV": {"r²SCAN": 0.0}}, {"form": "B", "O": {"height_A": 0.9, "neighbours_A": {"Rh": [1.91, 1.93, 1.93, 1.95]}, "next_atom_beyond_those_A": 2.8, "Voronoi_volume_A3": 10.3, "Bader_charge_e": -0.87}, "over_the_lowest_form_eV": {"r²SCAN": 0.25}}, {"form": "C", "O": {"height_A": 0.75, "neighbours_A": {"Rh": [1.94, 2.05, 2.05, 2.06, 2.06]}, "next_atom_beyond_those_A": 2.82, "Voronoi_volume_A3": 9.6, "Bader_charge_e": -0.9}, "over_the_lowest_form_eV": {"r²SCAN": 0.52}}, {"form": "D", "O": {"height_A": 0.0, "neighbours_A": {"Rh": [2.1, 2.1, 2.1, 2.1, 2.18, 2.19]}, "next_atom_beyond_those_A": 2.73, "Voronoi_volume_A3": 9.2, "Bader_charge_e": -0.91}, "over_the_lowest_form_eV": {"r²SCAN": 0.63}}], "lowest_form_over_the_lowest_state_of_O_here_eV": {"r²SCAN": 0.0, "PBEsol": 0.0, "RPBE": 0.0}, "main_hops": [{"hop": 1, "between_forms": ["D", "D"], "atoms_that_move_A": [["O", 2.69]], "O_at_the_top": {"height_A": 0.0, "neighbours_A": {"Rh": [1.84, 1.84, 1.85]}, "next_atom_beyond_those_A": 2.93, "Voronoi_volume_A3": 11.4, "Bader_charge_e": -0.84}, "top_over_its_two_ends_eV": {"r²SCAN": [0.12, 0.12]}, "top_over_the_lowest_form_eV": {"r²SCAN": 0.75}}, {"hop": 2, "between_forms": ["C", "D"], "atoms_that_move_A": [["O", 0.9]], "O_at_the_top": {"height_A": 0.34, "neighbours_A": {"Rh": [2.04, 2.06, 2.08, 2.1, 2.32, 2.38, 2.41]}, "next_atom_beyond_those_A": 2.92, "Voronoi_volume_A3": 9.4, "Bader_charge_e": -0.91}, "top_over_its_two_ends_eV": {"r²SCAN": [0.25, 0.14]}, "top_over_the_lowest_form_eV": {"r²SCAN": 0.77}}, {"hop": 3, "between_forms": ["A", "D"], "atoms_that_move_A": [["O", 1.24]], "O_at_the_top": {"height_A": 0.0, "neighbours_A": {"Rh": [2.01, 2.01, 2.01, 2.01]}, "next_atom_beyond_those_A": 2.5, "Voronoi_volume_A3": 9.5, "Bader_charge_e": -0.92}, "top_over_its_two_ends_eV": {"r²SCAN": [0.81, 0.17]}, "top_over_the_lowest_form_eV": {"r²SCAN": 0.81}}, {"hop": 4, "between_forms": ["C", "B"], "atoms_that_move_A": [["O", 1.46]], "O_at_the_top": {"height_A": 0.73, "neighbours_A": {"Rh": [1.88, 1.88, 1.9]}, "next_atom_beyond_those_A": 2.5, "Voronoi_volume_A3": 10.5, "Bader_charge_e": -0.88}, "top_over_its_two_ends_eV": {"r²SCAN": [0.48, 0.75]}, "top_over_the_lowest_form_eV": {"r²SCAN": 1.0}}, {"hop": 5, "between_forms": ["A", "B"], "atoms_that_move_A": [["O", 2.06]], "O_at_the_top": {"height_A": 0.0, "neighbours_A": {"Rh": [1.85, 1.91, 1.91]}, "next_atom_beyond_those_A": 2.31, "Voronoi_volume_A3": 10.1, "Bader_charge_e": -0.88}, "top_over_its_two_ends_eV": {"r²SCAN": [1.48, 1.23]}, "top_over_the_lowest_form_eV": {"r²SCAN": 1.48}}], "lowest_route_along_[1-10]": {"hops_in_a_repeat": 1, "repeat_A": {"[1-10]": 2.69, "[33-2]": 0.0}, "highest_hop": 1, "migration_barrier_eV": {"r²SCAN": 0.75, "PBEsol": 0.73, "RPBE": 0.57}}, "lowest_route_along_[33-2]": {"hops_in_a_repeat": 4, "repeat_A": {"[1-10]": 1.34, "[33-2]": 4.46}, "highest_hop": 5, "migration_barrier_eV": {"r²SCAN": 1.48, "PBEsol": 1.49, "RPBE": 1.26}}}], "result": {"in the perfect crystal": {"carried_in_r²SCAN_by": "O as an interstitial", "activation_energy_eV": {"r²SCAN": 1.53, "PBEsol": 1.48, "RPBE": 1.33}}, "along [1-10]": {"carried_in_r²SCAN_by": "O as an interstitial", "activation_energy_eV": {"r²SCAN": 0.75, "PBEsol": 0.73, "RPBE": 0.57}}, "along [33-2]": {"carried_in_r²SCAN_by": "O as an interstitial", "activation_energy_eV": {"r²SCAN": 1.48, "PBEsol": 1.49, "RPBE": 1.26}}, "segregation_energy_eV_negative_if_bound": {"r²SCAN": -0.63, "PBEsol": -0.71, "RPBE": -0.55}, "easiest_top_over_the_lowest_state_in_the_perfect_crystal_eV": {"r²SCAN": 0.12, "PBEsol": 0.02, "RPBE": 0.02}, "easiest_direction_less_the_perfect_crystal_eV": {"r²SCAN": -0.77, "PBEsol": -0.75, "RPBE": -0.77}, "agreement": "The methods agree on the sign. In r²SCAN, PBEsol and RPBE the activation energy is lower along the boundary. They span 0.02 eV, or 3% of the largest.", "with_the_segregation_energy_counted": {"about": "That difference plus the segregation energy is the change in the activation energy of the flux of O, while it's dilute and in equilibrium with the perfect crystal. A strongly bound one soon fills its sites, and then gains less.", "easiest_direction_less_the_perfect_crystal_eV": {"r²SCAN": -1.41, "PBEsol": -1.46, "RPBE": -1.32}, "agreement": "The methods agree on the sign. In r²SCAN, PBEsol and RPBE that flux has a lower activation energy along the boundary. They span 0.14 eV, or 10% of the largest."}, "log10_rates": {"about": "The common logarithm of (kT/h) exp(−E/kT), per second, with that activation energy as E. The prefactor is assumed, and entropies and correlation are left out, so it may be off by a few powers of ten.", "at_100_C": {"easiest direction": {"r²SCAN": 2.8, "PBEsol": 3.0, "RPBE": 5.2, "spread": 2.4}, "perfect crystal": {"r²SCAN": -7.8, "PBEsol": -7.1, "RPBE": -5.1, "spread": 2.7}}, "at_400_C": {"easiest direction": {"r²SCAN": 7.5, "PBEsol": 7.7, "RPBE": 8.9, "spread": 1.4}, "perfect crystal": {"r²SCAN": 1.7, "PBEsol": 2.1, "RPBE": 3.2, "spread": 1.5}}}}, "structures": {"of": "O as an interstitial, at the boundary, relaxed in r²SCAN", "cell_A": [[9.4061, 4.4566, 0.0], [0.0, 8.9132, 0.0], [0.0, 0.0, 27.7499]], "boundary_at_z_A": 13.87, "symbols": "Rh Rh Rh Rh Rh Rh Rh Rh Rh Rh Rh Rh Rh Rh Rh Rh Rh Rh Rh Rh Rh Rh Rh Rh Rh Rh Rh Rh Rh Rh Rh Rh Rh Rh Rh Rh Rh Rh Rh Rh Rh Rh Rh Rh Rh Rh Rh Rh Rh Rh Rh Rh Rh Rh Rh Rh Rh Rh Rh Rh Rh Rh Rh Rh Rh Rh Rh Rh Rh Rh Rh Rh Rh Rh Rh Rh Rh Rh Rh Rh Rh Rh Rh Rh Rh Rh Rh Rh Rh Rh Rh Rh Rh Rh Rh Rh Rh Rh Rh Rh Rh Rh Rh Rh Rh Rh Rh Rh Rh Rh Rh Rh Rh Rh Rh Rh Rh Rh Rh Rh Rh Rh Rh Rh Rh Rh Rh Rh Rh Rh Rh Rh Rh Rh Rh Rh Rh Rh Rh Rh Rh Rh Rh Rh Rh Rh Rh Rh Rh Rh Rh Rh Rh Rh Rh Rh Rh Rh Rh Rh Rh Rh Rh Rh Rh Rh Rh Rh O", "lowest_form_A": [[1.34, 3.24, 0.0], [2.69, 1.21, 1.27], [2.69, 1.21, 26.48], [2.69, 7.7, 0.0], [4.03, 5.67, 1.27], [4.03, 5.67, 26.48], [4.03, 12.15, 0.0], [5.38, 10.12, 1.27], [5.38, 10.12, 26.48], [5.38, 7.7, 0.0], [6.72, 5.67, 1.27], [6.72, 5.67, 26.48], [6.72, 12.15, 0.0], [8.06, 10.12, 1.27], [8.06, 10.12, 26.48], [8.06, 7.7, 0.0], [9.41, 5.67, 1.27], [9.41, 5.67, 26.48], [9.41, 12.15, 0.0], [10.75, 10.12, 1.27], [10.75, 10.12, 26.48], [2.69, 3.65, 2.32], [1.34, 1.63, 3.5], [1.34, 4.06, 4.64], [2.68, 2.03, 5.78], [1.34, 0.01, 6.92], [1.34, 2.44, 8.07], [2.69, 0.41, 9.22], [2.69, 2.82, 10.34], [1.34, 0.81, 11.53], [1.21, 3.3, 12.55], [2.68, 0.86, 13.87], [1.21, 3.3, 15.2], [1.34, 0.81, 16.22], [2.69, 2.82, 17.41], [2.69, 0.41, 18.53], [1.34, 2.44, 19.68], [1.34, 0.01, 20.82], [2.68, 2.03, 21.96], [1.34, 4.06, 23.11], [1.34, 1.63, 24.25], [2.69, 3.65, 25.43], [4.03, 8.11, 2.32], [2.69, 6.09, 3.5], [2.69, 8.51, 4.64], [4.03, 6.49, 5.78], [2.69, 4.46, 6.93], [2.69, 6.9, 8.07], [4.03, 4.87, 9.22], [4.03, 7.29, 10.35], [2.69, 5.26, 11.52], [2.68, 7.64, 12.57], [4.04, 5.7, 13.87], [2.68, 7.64, 15.18], [2.69, 5.26, 16.23], [4.03, 7.29, 17.4], [4.03, 4.87, 18.54], [2.69, 6.9, 19.68], [2.69, 4.46, 20.82], [4.03, 6.49, 21.97], [2.69, 8.51, 23.11], [2.69, 6.09, 24.25], [4.03, 8.11, 25.43], [5.37, 12.56, 2.32], [4.03, 10.54, 3.5], [4.03, 12.97, 4.64], [5.37, 10.94, 5.78], [4.03, 8.92, 6.92], [4.04, 11.35, 8.07], [5.38, 9.33, 9.21], [5.38, 11.76, 10.34], [4.03, 9.73, 11.53], [4.16, 12.21, 12.55], [5.39, 10.11, 13.87], [4.16, 12.21, 15.2], [4.03, 9.73, 16.22], [5.38, 11.76, 17.41], [5.38, 9.33, 18.54], [4.03, 11.35, 19.68], [4.03, 8.92, 20.82], [5.37, 10.94, 21.97], [4.03, 12.97, 23.11], [4.03, 10.54, 24.25], [5.37, 12.56, 25.43], [6.72, 8.11, 2.32], [5.37, 6.09, 3.5], [5.37, 8.51, 4.64], [6.71, 6.49, 5.77], [5.37, 4.46, 6.92], [5.37, 6.9, 8.07], [6.72, 4.88, 9.21], [6.72, 7.3, 10.35], [5.4, 5.3, 11.52], [5.38, 7.72, 12.6], [6.71, 5.69, 13.87], [5.38, 7.72, 15.15], [5.4, 5.3, 16.23], [6.72, 7.3, 17.4], [6.72, 4.88, 18.54], [5.37, 6.9, 19.68], [5.37, 4.47, 20.82], [6.71, 6.49, 21.98], [5.37, 8.51, 23.11], [5.37, 6.09, 24.25], [6.72, 8.11, 25.43], [8.06, 12.56, 2.32], [6.72, 10.54, 3.5], [6.72, 12.97, 4.64], [8.06, 10.94, 5.77], [6.72, 8.92, 6.92], [6.72, 11.36, 8.06], [8.06, 9.33, 9.21], [8.06, 11.76, 10.35], [6.71, 9.74, 11.53], [6.74, 12.18, 12.6], [8.06, 10.14, 13.87], [6.74, 12.18, 15.15], [6.71, 9.74, 16.22], [8.06, 11.76, 17.4], [8.06, 9.33, 18.54], [6.72, 11.36, 19.69], [6.72, 8.92, 20.83], [8.06, 10.94, 21.98], [6.72, 12.97, 23.11], [6.72, 10.54, 24.25], [8.06, 12.56, 25.43], [9.41, 8.11, 2.32], [8.06, 6.09, 3.5], [8.06, 8.51, 4.64], [9.4, 6.49, 5.78], [8.06, 4.46, 6.92], [8.06, 6.9, 8.06], [9.4, 4.88, 9.21], [9.39, 7.3, 10.34], [8.07, 5.28, 11.53], [8.04, 7.72, 12.6], [9.38, 5.66, 13.87], [8.03, 7.72, 15.15], [8.07, 5.28, 16.21], [9.39, 7.3, 17.41], [9.4, 4.88, 18.54], [8.06, 6.9, 19.69], [8.06, 4.46, 20.83], [9.4, 6.49, 21.97], [8.06, 8.51, 23.11], [8.06, 6.09, 24.25], [9.4, 8.11, 25.43], [10.75, 12.56, 2.32], [9.4, 10.54, 3.5], [9.41, 12.97, 4.64], [10.75, 10.94, 5.78], [9.4, 8.92, 6.92], [9.41, 11.36, 8.07], [10.75, 9.33, 9.22], [10.74, 11.75, 10.35], [9.38, 9.76, 11.52], [9.4, 12.18, 12.6], [10.73, 10.16, 13.87], [9.4, 12.18, 15.15], [9.38, 9.76, 16.23], [10.74, 11.75, 17.4], [10.75, 9.33, 18.54], [9.41, 11.36, 19.68], [9.4, 8.92, 20.82], [10.75, 10.94, 21.97], [9.41, 12.97, 23.11], [9.4, 10.54, 24.25], [10.75, 12.56, 25.43], [2.68, 2.83, 13.88]], "top_of_the_easiest_route_A": [[1.34, 3.24, 0.0], [2.69, 1.21, 1.27], [2.69, 1.21, 26.48], [2.69, 7.7, 0.0], [4.03, 5.67, 1.27], [4.03, 5.67, 26.48], [4.03, 12.15, 0.0], [5.38, 10.12, 1.27], [5.38, 10.12, 26.48], [5.38, 7.7, 0.0], [6.72, 5.67, 1.27], [6.72, 5.67, 26.48], [6.72, 12.15, 0.0], [8.06, 10.12, 1.27], [8.06, 10.12, 26.48], [8.06, 7.7, 0.0], [9.41, 5.67, 1.27], [9.41, 5.67, 26.48], [9.41, 12.15, 0.0], [10.75, 10.12, 1.27], [10.75, 10.12, 26.48], [2.69, 3.65, 2.32], [1.34, 1.63, 3.5], [1.34, 4.06, 4.63], [2.68, 2.03, 5.77], [1.34, 0.01, 6.92], [1.33, 2.44, 8.04], [2.68, 0.41, 9.2], [2.66, 2.84, 10.29], [1.33, 0.85, 11.52], [1.32, 3.27, 12.59], [2.67, 1.24, 13.87], [1.32, 3.27, 15.16], [1.33, 0.85, 16.22], [2.66, 2.83, 17.46], [2.68, 0.41, 18.55], [1.33, 2.44, 19.7], [1.34, 0.01, 20.83], [2.68, 2.03, 21.98], [1.34, 4.06, 23.12], [1.34, 1.63, 24.25], [2.69, 3.65, 25.43], [4.03, 8.11, 2.32], [2.69, 6.09, 3.5], [2.69, 8.51, 4.63], [4.03, 6.49, 5.78], [2.69, 4.47, 6.92], [2.69, 6.9, 8.07], [4.03, 4.87, 9.2], [4.03, 7.28, 10.34], [2.67, 5.29, 11.51], [2.64, 7.77, 12.58], [4.03, 6.04, 13.87], [2.64, 7.77, 15.17], [2.67, 5.3, 16.24], [4.03, 7.28, 17.4], [4.03, 4.87, 18.55], [2.69, 6.9, 19.68], [2.69, 4.47, 20.84], [4.03, 6.49, 21.97], [2.68, 8.51, 23.12], [2.69, 6.09, 24.25], [4.03, 8.11, 25.43], [5.37, 12.56, 2.32], [4.03, 10.54, 3.5], [4.03, 12.97, 4.63], [5.38, 10.94, 5.77], [4.03, 8.92, 6.92], [4.03, 11.35, 8.05], [5.38, 9.32, 9.2], [5.4, 11.75, 10.29], [4.03, 9.69, 11.49], [4.03, 12.03, 12.38], [5.39, 10.15, 13.87], [4.03, 12.03, 15.36], [4.03, 9.69, 16.26], [5.4, 11.75, 17.46], [5.38, 9.32, 18.55], [4.03, 11.35, 19.7], [4.03, 8.92, 20.84], [5.38, 10.94, 21.98], [4.03, 12.97, 23.12], [4.03, 10.54, 24.25], [5.37, 12.56, 25.43], [6.72, 8.11, 2.32], [5.37, 6.09, 3.5], [5.38, 8.51, 4.63], [6.72, 6.49, 5.78], [5.37, 4.47, 6.92], [5.38, 6.9, 8.07], [6.72, 4.88, 9.2], [6.73, 7.31, 10.35], [5.39, 5.29, 11.51], [5.42, 7.77, 12.58], [6.74, 5.72, 13.87], [5.41, 7.77, 15.17], [5.39, 5.3, 16.24], [6.73, 7.31, 17.4], [6.72, 4.88, 18.55], [5.38, 6.9, 19.68], [5.37, 4.47, 20.84], [6.72, 6.49, 21.97], [5.37, 8.51, 23.12], [5.37, 6.09, 24.25], [6.72, 8.1, 25.43], [8.06, 12.56, 2.32], [6.72, 10.54, 3.5], [6.72, 12.97, 4.63], [8.07, 10.94, 5.77], [6.72, 8.92, 6.92], [6.73, 11.36, 8.04], [8.06, 9.34, 9.21], [8.07, 11.77, 10.34], [6.73, 9.76, 11.53], [6.73, 12.18, 12.59], [8.07, 10.16, 13.87], [6.73, 12.18, 15.16], [6.73, 9.76, 16.22], [8.07, 11.77, 17.41], [8.06, 9.34, 18.54], [6.73, 11.36, 19.7], [6.72, 8.92, 20.83], [8.07, 10.94, 21.98], [6.72, 12.97, 23.12], [6.72, 10.54, 24.25], [8.06, 12.56, 25.43], [9.4, 8.11, 2.32], [8.06, 6.09, 3.5], [8.06, 8.51, 4.63], [9.4, 6.49, 5.77], [8.06, 4.47, 6.92], [8.06, 6.9, 8.06], [9.4, 4.88, 9.21], [9.4, 7.31, 10.34], [8.06, 5.29, 11.54], [8.07, 7.74, 12.6], [9.4, 5.7, 13.87], [8.07, 7.74, 15.15], [8.06, 5.3, 16.21], [9.4, 7.31, 17.41], [9.4, 4.88, 18.54], [8.06, 6.9, 19.69], [8.06, 4.47, 20.83], [9.4, 6.49, 21.98], [8.06, 8.51, 23.12], [8.06, 6.09, 24.26], [9.4, 8.11, 25.43], [10.75, 12.56, 2.32], [9.41, 10.54, 3.5], [9.4, 12.97, 4.63], [10.75, 10.95, 5.78], [9.41, 8.93, 6.92], [9.41, 11.36, 8.06], [10.74, 9.34, 9.2], [10.74, 11.77, 10.35], [9.41, 9.75, 11.54], [9.39, 12.19, 12.6], [10.73, 10.18, 13.87], [9.39, 12.19, 15.15], [9.41, 9.75, 16.21], [10.74, 11.77, 17.4], [10.74, 9.34, 18.55], [9.41, 11.36, 19.69], [9.41, 8.93, 20.83], [10.75, 10.95, 21.97], [9.4, 12.97, 23.12], [9.41, 10.54, 24.25], [10.75, 12.56, 25.43], [4.01, 4.21, 13.87]]}, "run_times": ["search for forms and paths on the learned potential PET-MAD, 14 runs (108 to 169 atoms): 1 to 339 s each on 8 vCPUs (AMD EPYC, AMD EPYC 9755, Intel Xeon).", "search for forms and paths on the learned potential PET-MAD, 2 runs (168 to 169 atoms): 32 to 2,066 s each on 16 vCPUs (AMD EPYC, AMD EPYC 9755).", "r²SCAN relaxations of forms, paths and saddles in the DFT code, 13 runs (168 to 169 atoms): 285 to 1,040 s each on 16 vCPUs (AMD EPYC, Intel Xeon, Intel Xeon 6975P-C, Intel Xeon Platinum 8488C).", "force constants on the learned potential PET-MAD, from which DFT's optimiser starts (168 atoms): 80 s on 8 vCPUs (AMD EPYC 9755).", "r²SCAN relaxations of forms, paths and saddles in the DFT code (168 atoms): 15 s on one H100.", "r²SCAN single point, with a search for lower electronic states, in the DFT code, 9 runs (168 to 169 atoms): 93 to 113 s each on one H100.", "r²SCAN single point, with a search for lower electronic states, in the DFT code, 6 runs (108 to 169 atoms): 495 to 2,113 s each on 16 vCPUs (AMD EPYC, Intel Xeon, Intel Xeon 6975P-C).", "PBEsol stresses of the perfect crystal, for its lattice, in the DFT code (1 atoms): 6 s on 16 vCPUs (AMD EPYC).", "PBEsol single point, with a search for lower electronic states, in the DFT code, 5 runs (108 to 169 atoms): 22 to 54 s each on one H100.", "PBEsol single point, with a search for lower electronic states, in the DFT code, 4 runs (108 to 168 atoms): 155 to 1,070 s each on 16 vCPUs (AMD EPYC, Intel Xeon).", "RPBE stresses of the perfect crystal, for its lattice, in the DFT code (1 atoms): 5 s on 16 vCPUs (AMD EPYC).", "RPBE single point, with a search for lower electronic states, in the DFT code, 5 runs (108 to 169 atoms): 24 to 61 s each on one H100.", "RPBE single point, with a search for lower electronic states, in the DFT code, 4 runs (108 to 168 atoms): 250 to 3,148 s each on 16 vCPUs (AMD EPYC, AMD EPYC 9755, Intel Xeon).", "r²SCAN single point, with a search for lower electronic states, in the DFT code, in which at least one calculation stopped for want of memory, 9 runs: 127 to 460 s each on 16 vCPUs (AMD EPYC, AMD EPYC 9755, Intel Xeon).", "r²SCAN single point, with a search for lower electronic states, in the DFT code (168 atoms): 1,043 s on 32 vCPUs (Intel Xeon).", "PBEsol single point, with a search for lower electronic states, in the DFT code, in which at least one calculation stopped for want of memory: 227 s on 16 vCPUs (Intel Xeon 6975P-C).", "PBEsol single point, with a search for lower electronic states, in the DFT code (168 atoms): 574 s on 32 vCPUs (AMD EPYC).", "RPBE single point, with a search for lower electronic states, in the DFT code, in which at least one calculation stopped for want of memory: 216 s on 16 vCPUs (Intel Xeon 6975P-C).", "RPBE single point, with a search for lower electronic states, in the DFT code (168 atoms): 1,760 s on 32 vCPUs (Intel Xeon).", "r²SCAN relaxations of forms, paths and saddles in the DFT code, 4 runs (108 to 109 atoms): 280 to 502 s each on 8 vCPUs (AMD EPYC, AMD EPYC 9755, Intel Xeon).", "r²SCAN single point, with a search for lower electronic states, in the DFT code (108 atoms): 37 s on one H200."]}